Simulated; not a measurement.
{"step": "Al(N(CH3)2)F2* → AlF2* + N(CH3)2*", "face": "NiAl(110)", "method": "r²SCAN+rVV10 single points in two plane-wave PAW programs, our DFT code and VASP 6.6.1 (at 600 eV, mostly on its GW or hard potentials, with real-space projectors and from a rough start in RPBE), on a saddle and the minima on its two sides, as rev-vdW-DF2 made them from a learned potential's path. They share the slab of 64 atoms, the k-mesh and the smearing. Both values are without spin, so that they can be compared. rev-vdW-DF2 found no moment at the saddle, though r²SCAN may have a lower, magnetic state. The minima needn't be the lowest states of the reactants and products, and a star marks what is adsorbed. This tests the programs, and says nothing of the functional's own error.", "bonded": {"before": "Al to 3 Al and 1 Ni; N to 1 Al; F to 1 Al", "top": "Al to 2 Al and 2 Ni; N to 1 Al; F to 1 Al", "after": "Al to 2 Al and 2 Ni; N to 1 Al; F to 1 Al"}, "top_above_the_minimum_before_it_eV": {"our DFT code": 0.43, "VASP": 0.433, "difference": "0.003 eV, 0.7% of their mean size"}, "top_above_the_minimum_after_it_eV": {"our DFT code": 0.026, "VASP": 0.027, "difference": "0.001 eV, of values near zero"}, "run_times": ["r²SCAN+rVV10 single point on a slab in our DFT code, with a search for lower electronic states, 3 runs (76 atoms): 111 to 182 s each on 16 vCPUs (AMD EPYC)."]}